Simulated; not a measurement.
{"property": "nucleation of a metal on a surface: a small cluster", "metal": "Ni", "atoms": 3, "substrate": "4H-SiC(0001), with one H on each top Si atom", "series": ["Ni clusters on 4H-SiC(0001), with one H on each top Si atom, by the number of atoms", "Clusters of 3 atoms on 4H-SiC(0001), with one H on each top Si atom, by the metal", "Clusters of 3 Ni atoms, by the substrate"], "slab": "The slab was cut from the bulk crystal, with 4 bilayers and an H-capped back. The lowest bilayer and its H are held. Its cell has 120 atoms. It ends on a hexagonally stacked bilayer, which is one of this polytype's two sorts of terrace.", "method": "Plane-wave PAW DFT, with a dipole correction, a 2×2 k-mesh and 0.03 eV of Gaussian smearing, from which the energies are extrapolated to none. r²SCAN+rVV10 (cutoff 510 eV) chose the structures. PBEsol (510 eV) and rev-vdW-DF2 (510 eV) relaxed those again wherever they give a value, with no wider search. All are on r²SCAN+rVV10's lattice. In the DFT code each final energy had a search for lower electronic states with collinear spins, which doesn't try every magnetic order. There is no spin–orbit, zero-point or thermal term, and no vibrations were calculated. The free atom is in each method's lowest state, which needn't be the real atom's.", "search": "The learned potentials PET-MAD-S v1.6.0 and PET-OMat-S v1.0.0 (with D3) and a third one relaxed 530 random, grown and altered starts, and any that split or came within 4.3 Å of its periodic image was dropped. r²SCAN+rVV10 at 450 eV on a 1×1 k-mesh shifted off Γ began to relax 9 of their low structures, and went on with 4, of which 2 had the full settings. A potential also chose some of the relaxations' steps, but every structure here ends on DFT's own forces (at most 0.06 eV/Å, or 0.08 in the other relaxed methods).", "definitions": "On the learned potentials most of this metal's clusters break bonds of this surface, so flat and heaped ones aren't compared. The energies are of the lowest structure that was met by relaxing clusters onto the surface, and include any reaction, so the binding against free atoms is only a lower bound. A positive binding is a gain.", "known_errors": "This method missed our own marks against measurements. In r²SCAN+rVV10, dimers' binding on metals had a median error of 47% (0.09 eV; always guessing the measured median gives 34%), too strong in 6 of 14, with the right sign in 10 of 11 changes over 0.1 eV. Lone atoms' binding, nearly all on metals, had a median error of 26% (0.53 eV; always guessing the measured median gives 15%), too strong in 21 of 26, with the right sign in 48 of 62 changes over 0.1 eV. Whether the flat cluster of six is the lower gave the observed wetting in 50 of 59 pairs, and wrongly said 'wets' in 9 and 'does not wet' in 0, while guessing that metals alone are wetted gets 50. No nitride, silica or passivated face was among these. A search of twice the effort from another seed, on 5 random pairs of this sort, ended over 0.1 eV lower for 3 of 10 structures and as much higher for 1 (by at most 0.6 eV, or 4% of that one's binding against free atoms).", "doubts": ["Some of these results are doubtful; see the notes after them."], "energies_eV": {"binding per atom, against lone adatoms": {"r²SCAN+rVV10": 0.4, "PBEsol": 0.29, "rev-vdW-DF2": 0.39}, "energy per atom over the bulk metal": {"r²SCAN+rVV10": 1.58, "PBEsol": 1.19, "rev-vdW-DF2": 1.46}, "binding per atom, against free atoms": {"r²SCAN+rVV10": 3.27, "PBEsol": 4.27, "rev-vdW-DF2": 3.42}}, "agreement_on_the_sign": {"binding per atom, against lone adatoms": "all 3 methods agree"}, "structures_in_r²SCAN+rVV10": {"surface_cell_ang": [[10.65, 0.0], [-5.33, 9.22]], "lowest": {"shape": "planar", "distances_between_neighbours_ang": [2.53, 2.61], "each_atom's_nearest_in_the_slab_ang": ["H 1.58, H 1.69, C 2.15, Si 2.15, Si 2.23", "H 1.62, H 1.68, Si 2.20, C 2.31, Si 2.37", "H 1.57, H 1.71, C 2.11, Si 2.15, Si 2.25"], "heights_over_the_clean_slab's_highest_atom_but_H_ang": [1.44, 1.58, 1.41], "slab_bonds_parted": {"H–Si": 2}, "largest_move_of_a_slab_atom_but_H_ang": 0.09, "bader_charge_e": 0.11, "atoms'_Hirshfeld_moments_muB": [0.0, 0.0, 0.0], "moment_of_the_cell_muB": 0.0, "highest_filled_and_lowest_empty_level_on_the_mesh_from_the_vacuum_eV": [-5.12, -3.71], "binding_within_the_cluster_lifted_off_and_frozen_eV": 3.39, "binding_of_that_frozen_cluster_to_the_slab_eV": 6.41, "distance_to_its_periodic_image_ang": 6.0, "atoms_from_its_middle_ang": ["Ni -2.30 -0.43 -0.03", "Ni -0.05 0.72 0.10", "Ni 2.35 -0.28 -0.07"], "nearest_slab_atoms_ang": ["H 1.25 0.13 0.98", "H -1.20 0.04 1.01", "H -1.92 -2.08 0.09", "H 3.52 0.95 0.12", "H 3.34 -1.85 0.09", "H 0.66 2.46 0.05", "H -4.23 -0.44 0.08", "C 2.62 -0.49 -2.15", "C -2.71 -0.49 -2.14", "Si 0.79 -0.51 -1.53", "Si -1.78 1.07 -1.48", "Si -1.81 -2.04 -1.50", "Si 3.50 1.05 -1.48", "C -0.04 1.06 -2.18", "Si 3.48 -2.00 -1.46", "Si 0.83 2.56 -1.48", "Si -4.45 -0.48 -1.46"]}}, "lone_adatom": {"binding_against_the_free_atom_eV": {"r²SCAN+rVV10": 2.87, "PBEsol": 3.98, "rev-vdW-DF2": 3.03}, "in_r²SCAN+rVV10": {"each_atom's_nearest_in_the_slab_ang": ["H 1.66, H 1.66, H 1.66, C 2.04, Si 2.21, Si 2.22, Si 2.22"], "heights_over_the_clean_slab's_highest_atom_but_H_ang": [1.31], "largest_move_of_a_slab_atom_but_H_ang": 0.11, "bader_charge_e": -0.02, "atoms'_Hirshfeld_moments_muB": [0.0], "moment_of_the_cell_muB": 0.0, "highest_filled_and_lowest_empty_level_on_the_mesh_from_the_vacuum_eV": [-5.11, -3.45]}}, "free_atom's_unpaired_electrons": {"r²SCAN+rVV10": 2.0, "PBEsol": 2.0, "rev-vdW-DF2": 2.0, "HSE06+D3(BJ)": 2.0}, "bulk_metal_cohesive_energy_eV": {"r²SCAN+rVV10": 4.85, "PBEsol": 5.46, "rev-vdW-DF2": 4.88}, "clean_slab_in_r²SCAN+rVV10": {"band_edges_from_the_vacuum_on_a_3x3_mesh_through_Gamma_eV": [-6.13, -3.29]}, "other_runs": "Those of the lone adatom, the clean slab and the other references are in this pair's record of two atoms, and each smaller cluster's in its own.", "notes_on_the_results": {"doubts": ["On the learned potentials, bonds of the slab parted under 100% of the clusters of four that were let down on it. Such structures are many, so a lower one may well have been missed, for the lone adatom too.", "The program questioned the state or energy of the free atom in rev-vdW-DF2 (unconfirmed_state)."]}, "run_times": ["relaxations with a learned potential, and not DFT, 2 runs (123 atoms): 13 to 19 s each on one shared H100.", "search for a cluster's structures on the learned potential PET-MAD-S v1.6.0 (123 atoms): 953 s on 8 vCPUs (Intel Xeon).", "search for a cluster's structures on the learned potential PET-OMat-S v1.0.0 (123 atoms): 696 s on 8 vCPUs (Intel Xeon).", "r²SCAN+rVV10 points of a first look at a cluster, in the DFT code, 5 runs (123 atoms): 11 to 14 s each on one H100.", "r²SCAN+rVV10 points of a first look at a cluster (first steps chosen on PET-MAD-S v1.6.0, corrected to them), in the DFT code, 2 runs (123 atoms): 38 to 44 s each on one H100.", "r²SCAN+rVV10 points of a first look at a cluster (first steps chosen on PET-OMat-S v1.0.0, corrected to them), in the DFT code, 2 runs (123 atoms): 28 to 47 s each on one H100.", "r²SCAN+rVV10 points that relax a cluster (first steps chosen on PET-OMat-S v1.0.0, corrected to them), in the DFT code, 2 runs (123 atoms): 15 to 23 s each on one H100.", "r²SCAN+rVV10 points that relax a cluster, in the DFT code, 2 runs (123 atoms): 11 to 23 s each on one H100.", "r²SCAN+rVV10 points that relax a cluster, with the search for lower states (first steps chosen on PET-OMat-S v1.0.0, corrected to them), in the DFT code, 2 runs (123 atoms): 26 to 37 s each on one H100.", "PBEsol points that relax a cluster, with the search for lower states (first steps chosen on PET-OMat-S v1.0.0, corrected to them), in the DFT code (123 atoms): 23 s on one H100.", "rev-vdW-DF2 points that relax a cluster, with the search for lower states (first steps chosen on PET-OMat-S v1.0.0, corrected to them), in the DFT code (123 atoms): 31 s on one H100.", "r²SCAN+rVV10 single points of a cluster lifted off its slab, with the search for lower states, in the DFT code (3 atoms): 31 s on one H100."]}